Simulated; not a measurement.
{"series": "Paramagnetic pairs with Li on a site of Al in wurtzite AlN, at the charge 0", "what_changes": "its partner (a small v is a vacancy)", "about": "These values are gathered from the members' own records, and the series may have further members that aren't given here. A pair of members is compared in the methods that have both. The methods disagree on it if two put it in opposite orders, each by more than any stated margin, and it's otherwise too close to tell if one is within that margin. Signs are counted likewise. A percentage is null where the mean size is within the margin. Agreement between methods doesn't show that they're right.", "quantities": [{"quantity": "the principal hyperfine coupling of ²⁷Al, for the shell and along the axis where it's largest in HSE06, in MHz", "methods_and_checks": ["These are calculated by DFT in VASP, in HSE06, a dielectric-dependent PBE0, r²SCAN and PBEsol, all at HSE06's static structure, with no spin–orbit coupling. Even in the hybrids, a small isotropic part can be off by tens of per cent or more for that reason, as each record's tests on radicals show. Each cell has one k-point. For the same spin density a coupling goes as 1/S. Against measured couplings, HSE06's median error in size was 7% for nuclei other than transition-metal guests' own, which passed our check, and 39% for those, which missed it: d³ and d⁵ ions were too small, and the d⁷ and d⁸ ions of Co, Ni and Cu too large."], "members": [{"member": "B_Al, S = 1", "HSE06": -14.8, "DD-PBE0": -14.7, "r²SCAN": -13.5, "PBEsol": -10.0}, {"member": "Be_Al, S = 3/2", "note": "another state is close", "HSE06": -10.1, "DD-PBE0": -10.1, "r²SCAN": -9.6, "PBEsol": -7.75}, {"member": "C_N, S = 1/2", "note": "never the lowest charge", "HSE06": 42.2, "DD-PBE0": 42.4, "r²SCAN": 41.7, "PBEsol": 43.4}, {"member": "Ca_Al, S = 1/2", "HSE06": -8.59, "DD-PBE0": -8.39, "r²SCAN": -9.48, "PBEsol": -6.52}, {"member": "Ga_Al, S = 1", "HSE06": -14.9, "DD-PBE0": -14.8, "r²SCAN": -14.4, "PBEsol": -11.2}, {"member": "Ge_Al, S = 1/2", "HSE06": -28.9, "DD-PBE0": -28.7, "r²SCAN": -27.5, "PBEsol": -20.4}, {"member": "H_i, S = 1/2", "HSE06": -29.6, "DD-PBE0": -29.4, "r²SCAN": -28.2, "PBEsol": -21.1}, {"member": "Hf_Al, S = 1/2", "HSE06": -30.7, "DD-PBE0": -30.5, "r²SCAN": -30.1, "PBEsol": -23.7}, {"member": "Mg_Al, S = 3/2", "note": "another state is close", "HSE06": -9.72, "DD-PBE0": -9.67, "r²SCAN": -9.44, "PBEsol": -7.42}, {"member": "O_N, S = 1/2", "HSE06": -28.4, "DD-PBE0": -28.2, "r²SCAN": -26.7, "PBEsol": -19.3}, {"member": "S_N, S = 1/2", "HSE06": -28.9, "DD-PBE0": -28.7, "r²SCAN": -27.9, "PBEsol": -20.3}, {"member": "Sc_Al, S = 1", "HSE06": -14.2, "DD-PBE0": -14.1, "r²SCAN": -13.7, "PBEsol": -10.8}, {"member": "Si_Al, S = 1/2", "HSE06": -30.2, "DD-PBE0": -30.0, "r²SCAN": -28.6, "PBEsol": -21.1}, {"member": "Ti_Al, S = 1/2", "HSE06": -28.8, "DD-PBE0": -28.6, "r²SCAN": -27.4, "PBEsol": -20.2}, {"member": "Zn_Al, S = 3/2", "note": "another state is close", "HSE06": -9.7, "DD-PBE0": -9.64, "r²SCAN": -9.4, "PBEsol": -7.2}, {"member": "v_N, S = 1/2", "HSE06": 120.0, "DD-PBE0": 119.0, "r²SCAN": 135.0, "PBEsol": 129.0}], "agreement": {"margin": 1.0, "all methods": {"on_each_member's_sign": {"agree": 16, "disagree": 0}, "on_each_pair's_order": {"agree": 97, "disagree": 0, "too_close_to_tell": 23}}, "DD-PBE0 against HSE06": {"on_each_member's_sign": {"agree": 16, "disagree": 0}, "on_each_pair's_order": {"agree": 103, "disagree": 0, "too_close_to_tell": 17}, "mean_difference": 0.0756, "mean_absolute_difference_as_percent_of_the_mean_size": 0.7, "mean_absolute_difference_in_changes_between_members_as_percent_of_their_mean_size": 0.6}, "r²SCAN against HSE06": {"on_each_member's_sign": {"agree": 16, "disagree": 0}, "on_each_pair's_order": {"agree": 99, "disagree": 0, "too_close_to_tell": 21}, "mean_difference": 1.63, "mean_absolute_difference_as_percent_of_the_mean_size": 6.4, "mean_absolute_difference_in_changes_between_members_as_percent_of_their_mean_size": 7.9}, "PBEsol against HSE06": {"on_each_member's_sign": {"agree": 16, "disagree": 0}, "on_each_pair's_order": {"agree": 98, "disagree": 0, "too_close_to_tell": 22}, "mean_difference": 5.67, "mean_absolute_difference_as_percent_of_the_mean_size": 20.2, "mean_absolute_difference_in_changes_between_members_as_percent_of_their_mean_size": 11.0}}}, {"quantity": "the principal hyperfine coupling of ¹⁴N, for the shell and along the axis where it's largest in HSE06, in MHz", "methods_and_checks": ["These are calculated by DFT in VASP, in HSE06, a dielectric-dependent PBE0, r²SCAN and PBEsol, all at HSE06's static structure, with no spin–orbit coupling. Even in the hybrids, a small isotropic part can be off by tens of per cent or more for that reason, as each record's tests on radicals show. Each cell has one k-point. For the same spin density a coupling goes as 1/S. Against measured couplings, HSE06's median error in size was 7% for nuclei other than transition-metal guests' own, which passed our check, and 39% for those, which missed it: d³ and d⁵ ions were too small, and the d⁷ and d⁸ ions of Co, Ni and Cu too large."], "members": [{"member": "B_Al, S = 1", "HSE06": 49.3, "DD-PBE0": 48.9, "r²SCAN": 59.4, "PBEsol": 38.4}, {"member": "Be_Al, S = 3/2", "note": "another state is close", "HSE06": 30.4, "DD-PBE0": 30.1, "r²SCAN": 37.2, "PBEsol": 23.9}, {"member": "C_N, S = 1/2", "note": "never the lowest charge", "HSE06": 10.8, "DD-PBE0": 10.7, "r²SCAN": 15.3, "PBEsol": 10.0}, {"member": "Ca_Al, S = 1/2", "HSE06": 60.5, "DD-PBE0": 59.8, "r²SCAN": 69.8, "PBEsol": 48.2}, {"member": "Ga_Al, S = 1", "HSE06": 45.4, "DD-PBE0": 44.9, "r²SCAN": 52.2, "PBEsol": 31.5}, {"member": "Ge_Al, S = 1/2", "HSE06": 91.4, "DD-PBE0": 90.6, "PBEsol": 64.7}, {"member": "H_i, S = 1/2", "HSE06": 90.1, "DD-PBE0": 89.4, "r²SCAN": 105.0, "PBEsol": 62.1}, {"member": "Hf_Al, S = 1/2", "HSE06": 93.6, "DD-PBE0": 92.8, "PBEsol": 69.9}, {"member": "Mg_Al, S = 3/2", "note": "another state is close", "HSE06": 29.4, "DD-PBE0": 29.1, "r²SCAN": 34.8, "PBEsol": 20.9}, {"member": "O_N, S = 1/2", "HSE06": 89.9, "DD-PBE0": 89.1, "r²SCAN": 103.0, "PBEsol": 62.0}, {"member": "S_N, S = 1/2", "HSE06": 91.9, "DD-PBE0": 91.1, "r²SCAN": 109.0, "PBEsol": 64.6}, {"member": "Sc_Al, S = 1", "HSE06": 44.3, "DD-PBE0": 43.9, "r²SCAN": 51.7, "PBEsol": 31.9}, {"member": "Si_Al, S = 1/2", "HSE06": 91.8, "DD-PBE0": 91.1, "PBEsol": 64.7}, {"member": "Ti_Al, S = 1/2", "HSE06": 91.3, "DD-PBE0": 90.5, "PBEsol": 64.1}, {"member": "Zn_Al, S = 3/2", "note": "another state is close", "HSE06": 29.5, "DD-PBE0": 29.2, "r²SCAN": 34.7, "PBEsol": 20.3}, {"member": "v_N, S = 1/2", "note": "In PBEsol this coupling differs between the one k-point and a mesh by 10% of the larger.", "HSE06": 9.51, "DD-PBE0": 9.47, "r²SCAN": 10.6, "PBEsol": 8.58}]}]}